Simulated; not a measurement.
{"material": "Pnma SrRuO₃(010) on Amm2 BaTiO₃(100)", "family": "metals on semiconductors and insulators", "design": {"substrate": "BaTiO3 Amm2", "film": "SrRuO3", "fit": 1}, "method": "One abrupt interface between two stoichiometric slabs in vacuum, at 0 K, with the film strained to the substrate. Indices are on the axes of each space group's standard setting. Each crystal was relaxed beforehand in r²SCAN+rVV10 in VASP. The learned potential PET-MAD ranked its faces and endings, and with D3 chose the arrangement, and but for magnetic metals and some other magnets set the film's thinning and inner displacements and each slab's far face, which DFT holds as they are. r²SCAN+rVV10 in our DFT code (PAW, 480 eV, dipole correction) relaxed up to 6 Å on each side of the interface, and the same atoms of each slab alone, for up to three pairs of endings. The values are those of the pair with the highest work of separation less the cost of its two cuts, which is the potential's less what the bare slabs gain in DFT. Band edges are those of the unstrained bulk crystals in HSE06, plus any spin–orbit shift from r²SCAN in VASP, lined up by the atoms' potentials in each slab's middle, and followed to the interface along any field there.", "check_against_measurements": {"summary": "The barriers were compared with published measurements on 249 pairs, whatever face was measured and with a pair's two barriers related by its measured gap, and were 0.45 eV off for electrons and 0.53 for holes (root mean square), with the largest misses on wide gaps. Their differences between two substrates under one metal beat predicting none, though for electrons only narrowly without the gaps of over 5 eV, but those between two metals on one substrate didn't: they were 0.44 eV off against 0.38, though 70% of those measured at 0.2 eV or more had the right sign. The works were compared with those of 62 pairs, mostly from liquid drops on ceramics or glass and then raised by 28% (the median by which the solid metals' calculated surface energies exceed their liquids' measured surface tensions), and were 0.76 J/m² too high on average, most of all on nitrides, SiC and diamond, and their differences were worse than predicting none (1.04 against 0.54 J/m²). The dipole is unchecked. Where two metals' barriers were calculated to differ by 0.65 eV or more, the measured difference was typically a third of that, so a ranking of metals is the calculation's, and may not hold in real contacts. The 25 electron barriers that were calculated at 0.6 eV or less, with 1.5 eV or more for holes, were 0.5 eV too low on average. About a fifth of the library was added after this comparison: most of its magnets, ordered alloys and semimetals, every crystal of over 24 atoms, and those with Pr, Nd or a noble gas. Eleven electron barriers with those metals, seven of them Cr's, were then 0.77 eV off, or 0.43 without Cr on BN, which was 2.2 eV too low. Three more were stopped unfinished.", "properties": {"electron barrier": {"bar": "missed, with an error in a change of substrate of 0.63 eV, against a bar of 0.40 and 1.31 for predicting no change", "least_change_taken_as_resolved": "0.65 eV"}, "hole barrier": {"bar": "missed, with an error in a change of substrate of 0.80 eV, against a bar of 0.40 and 1.71 for predicting no change", "least_change_taken_as_resolved": "0.8 eV"}}, "failed": {"a barrier's change between two metals on one substrate": "an error of 0.44 eV, against a bar of 0.40 and 0.38 for predicting no change", "work of separation": "an error in a change of 1.04 J/m², against a bar of 0.45 and 0.54 for predicting no change"}}, "known_limit": "Against measurements of liquid metals on crystals with a gap, this method's works of separation did worse than predicting no change. They are those of ideal, clean faces, and can be many times the measured ones, above all on diamond, SiC and nitrides.", "warnings": ["Nothing tests how far the two crystals would react in time, or whether this interface could be grown. Other faces, endings or oxygen contents can give very different values."], "substrate": {"formula": "BaTiO3", "space_group": "Amm2", "lattice_lengths_A": [3.972, 5.668, 5.683], "face": "(100)", "cells_in_the_ending": 1, "outer_planes_before_relaxing": "TiO₂, BaO at 2.0 Å", "on_the_relaxed_bare_face": "each element's outermost atom lies at a depth of 0.0 Å for O, 0.1 Å for Ti and 1.9 Å for Ba", "hse06_gap_eV": 3.52, "r2scan_rvv10_gap_without_spin_orbit_coupling_eV": 2.44, "spin_orbit_coupling_included": true, "bare_ionisation_energy_eV": 7.51, "bare_electron_affinity_eV": 4.0}, "film": {"formula": "SrRuO3", "space_group": "Pnma", "lattice_lengths_A": [5.531, 7.848, 5.568], "face": "(010)", "cells_in_the_ending": 1, "outer_planes_before_relaxing": "Sr₂O₂, Ru₂O₂ at 1.8 Å, O₂ at 2.2 Å", "on_the_relaxed_bare_face": "each element's outermost atom lies at a depth of 0.0 Å for O, 0.2 Å for Sr and 1.9 Å for Ru", "note": "The lattice lengths are the unstrained crystal's, and the bare levels the strained film's.", "bare_work_function_eV": 2.31}, "fit": "1 cell of SrRuO₃(010) on 2 of BaTiO₃(100), with [100] along [010], in 32.2 Å² and 80 atoms; the film is strained by +2.5% and +2.1% in the plane and −2.5% along its normal", "values": {"electron_barrier_eV": 1.17, "hole_barrier_eV": 2.34, "work_of_separation_J_per_m2": 2.91, "shortest_distance_across_A": 1.91, "interface_dipole_eV": -2.86}, "standard_errors": {"electron_barrier_eV": 0.01, "hole_barrier_eV": 0.01, "interface_dipole_eV": 3.1, "shortest_distance_across_A": 0.05}, "definitions": {"electron_barrier_eV": "The substrate's conduction edge less the Fermi level.", "hole_barrier_eV": "The Fermi level less the substrate's valence edge.", "work_of_separation_J_per_m2": "The energy to part the interface into two relaxed slabs, with the film still strained.", "shortest_distance_across_A": "The shortest distance between an atom of the substrate and one of the film.", "interface_dipole_eV": "How far joining raises the film's levels against the substrate's, from where a common vacuum level puts them.", "standard_errors": "Rough allowances for tied endings, a field in a slab, charge in r²SCAN's bands or a semimetal's gap on the k-mesh. They aren't statistical, and leave out the method's own error."}, "search": ["the learned potential PET-MAD, with D3's dispersion, relaxed 32 placings of 4 pairs of endings, and has a work of separation of 3.07 J/m² for this one", "BaTiO₃ ends, before relaxing and in one cell of its face, in TiO₂, BaO at 2.0 Å", "SrRuO₃ ends, before relaxing and in one cell of its face, in Sr₂O₂, Ru₂O₂ at 1.8 Å, O₂ at 2.2 Å", "in the search, ferromagnetic SrRuO₃ kept its bulk's structure throughout"], "other_endings": ["in the same DFT with BaTiO₃ ending in BaO, TiO₂ at 2.0 Å and SrRuO₃ ending in Ru₂O₂, O₂ at 0.5 Å, Sr₂O₂ at 2.2 Å, which ranks 0.07 J/m² behind: electron barrier 1.20 eV, hole barrier 2.32 eV, dipole +3.35 eV and work of separation 2.92 J/m², with a bare ionisation energy of 3.91 eV for BaTiO₃, a bare work function of 4.93 eV for SrRuO₃ and Ru–O nearest across (its joined cell's furthest atom, of O, moved 0.18 Å)", "in the same DFT with SrRuO₃ ending in Ru₂O₂, O₂ at 0.5 Å, Sr₂O₂ at 2.2 Å, which ranks 0.36 J/m² behind: electron barrier 1.13 eV, hole barrier 2.39 eV, dipole −0.19 eV and work of separation 2.63 J/m², with a bare work function of 4.93 eV for SrRuO₃ and O–Ti nearest across (its joined cell's furthest atom, of O, moved 0.33 Å)", "another pair of endings ties with the first, in this ranking or in the potential's alone, so its values could have come first"], "bonding": "shortest distance across 1.91 Å (O–Ti, the film's atom first); contacts within 1.17 times their covalent radii and 0.7 Å of both atoms' shortest: O–Ti 6.2 per nm² at 1.91 Å, Sr–O 24.8 per nm² at 2.65–2.83 Å", "structure": {"cell_A": [[-4.003, 4.013, 0.0], [-4.024, -4.013, 0.0], [0.0, 0.0, 43.2]], "symbols": "Ba O Ti O O Ba O Ti O O Ba O Ti O O Ba O Ti O O Ba O Ti O O Ba O Ti O O Ba O Ti O O Ba O Ti O O Ba O Ti O O Ba O Ti O O O O Ru Ru O O Sr Sr O O O O Ru Ru O O Sr Sr O O O O Ru Ru O O Sr Sr O O", "substrate_atoms": 50, "positions_from_the_learned_potential_A": [[-4.01, -0.0, 6.89], [-5.97, -1.95, 6.85], [-2.03, 1.97, 8.74], [-1.97, 0.07, 8.75], [-3.94, 2.05, 8.75], [-4.01, 0.0, 10.79], [-5.97, -1.95, 10.78], [-2.04, 1.97, 12.75], [-1.96, 0.08, 12.75], [-3.93, 2.06, 12.75], [-4.01, 0.01, 14.74], [-5.97, -1.95, 14.74], [-2.04, 1.97, 16.72], [-1.96, 0.08, 16.72], [-3.93, 2.06, 16.72], [-4.01, 0.01, 18.71], [-5.97, -1.95, 18.71], [-2.05, 1.95, 20.7], [-1.95, 0.09, 20.71], [-3.92, 2.06, 20.71], [-3.99, -0.01, 22.68], [-5.95, -1.91, 22.67], [-5.95, -2.08, 24.67], [-1.99, 0.08, 24.58], [-4.01, 2.06, 24.58], [-8.02, -0.0, 6.89], [-1.96, -1.95, 6.85], [-6.04, 1.97, 8.74], [-5.98, 0.07, 8.75], [-3.95, -1.97, 8.75], [-8.02, 0.0, 10.79], [-1.96, -1.95, 10.78], [-6.06, 1.97, 12.75], [-5.97, 0.08, 12.75], [-3.94, -1.96, 12.75], [-8.02, 0.01, 14.74], [-5.96, 2.06, 14.74], [-6.06, 1.97, 16.72], [-5.97, 0.08, 16.72], [-3.94, -1.96, 16.72], [-8.02, 0.01, 18.71], [-5.96, 2.06, 18.71], [-6.07, 1.95, 20.7], [-5.97, 0.09, 20.68], [-3.93, -1.95, 20.68], [-7.99, 0.01, 22.68], [-2.01, -1.98, 22.68], [-5.88, 1.99, 24.67], [-6.0, 0.11, 24.79], [-4.05, -1.95, 24.79], [-2.24, 0.08, 36.35], [-4.01, 2.32, 36.35], [-2.01, -1.93, 36.13], [-6.03, -1.93, 36.13], [-5.79, 0.07, 35.91], [-4.02, -2.17, 35.91], [-3.94, -0.03, 34.22], [-7.92, -0.0, 34.22], [-1.81, -1.7, 34.22], [-2.24, 1.87, 34.22], [-4.02, -2.17, 32.53], [-5.79, 0.07, 32.53], [-6.03, -1.93, 32.31], [-2.01, -1.93, 32.31], [-4.01, 2.32, 32.09], [-2.24, 0.08, 32.09], [-4.09, 0.18, 30.39], [-4.13, -3.86, 30.39], [-2.22, -2.17, 30.39], [-5.79, -1.72, 30.39], [-2.24, 0.08, 28.7], [-4.01, 2.32, 28.7], [-2.01, -1.93, 28.48], [-6.03, -1.93, 28.48], [-5.79, 0.07, 28.26], [-4.02, -2.17, 28.26], [-3.94, -0.03, 26.57], [-7.92, -0.0, 26.57], [-1.81, -1.7, 26.57], [-2.24, 1.87, 26.57]], "relaxed_positions_A": [[-4.01, -0.0, 6.89], [-5.97, -1.95, 6.85], [-2.03, 1.97, 8.74], [-1.97, 0.07, 8.75], [-3.94, 2.05, 8.75], [-4.01, 0.0, 10.79], [-5.97, -1.95, 10.78], [-2.04, 1.97, 12.75], [-1.96, 0.08, 12.75], [-3.93, 2.06, 12.75], [-4.01, 0.01, 14.74], [-5.97, -1.95, 14.74], [-2.04, 1.97, 16.72], [-1.96, 0.08, 16.72], [-3.93, 2.06, 16.72], [-4.01, 0.01, 18.71], [-5.97, -1.95, 18.71], [-2.04, 1.96, 20.69], [-1.95, 0.09, 20.7], [-3.92, 2.06, 20.7], [-3.99, 0.0, 22.68], [-5.96, -1.92, 22.67], [-5.94, -2.06, 24.66], [-1.99, 0.08, 24.61], [-4.02, 2.06, 24.62], [-8.02, -0.0, 6.89], [-1.96, -1.95, 6.85], [-6.04, 1.97, 8.74], [-5.98, 0.07, 8.75], [-3.95, -1.97, 8.75], [-8.02, 0.0, 10.79], [-1.96, -1.95, 10.78], [-6.06, 1.97, 12.75], [-5.97, 0.08, 12.75], [-3.94, -1.96, 12.75], [-8.02, 0.01, 14.74], [-5.96, 2.06, 14.74], [-6.06, 1.97, 16.72], [-5.97, 0.08, 16.72], [-3.94, -1.96, 16.72], [-8.02, 0.01, 18.71], [-5.96, 2.06, 18.71], [-6.06, 1.95, 20.69], [-5.97, 0.09, 20.68], [-3.93, -1.96, 20.68], [-7.99, 0.01, 22.68], [-2.0, -1.98, 22.68], [-5.9, 1.98, 24.66], [-6.01, 0.1, 24.75], [-4.04, -1.95, 24.75], [-2.23, 0.06, 36.41], [-4.0, 2.3, 36.41], [-2.0, -1.94, 36.19], [-6.02, -1.94, 36.19], [-5.78, 0.06, 35.97], [-4.01, -2.18, 35.97], [-3.93, -0.04, 34.28], [-7.91, -0.01, 34.28], [-1.79, -1.71, 34.28], [-2.23, 1.86, 34.28], [-4.01, -2.18, 32.58], [-5.78, 0.06, 32.58], [-6.02, -1.94, 32.36], [-2.0, -1.94, 32.36], [-4.0, 2.3, 32.15], [-2.23, 0.06, 32.15], [-4.09, 0.17, 30.42], [-4.12, -3.87, 30.42], [-2.19, -2.17, 30.45], [-5.79, -1.76, 30.45], [-2.2, 0.07, 28.68], [-4.01, 2.28, 28.68], [-2.02, -1.94, 28.51], [-6.02, -1.93, 28.51], [-5.82, 0.07, 28.32], [-4.02, -2.13, 28.32], [-3.94, -0.01, 26.55], [-7.95, -0.01, 26.55], [-1.9, -1.79, 26.56], [-2.15, 1.97, 26.56]], "largest_force_eV_per_A": 0.015}, "run_times": ["structure search with the learned potential PET-MAD and D3 (80 atoms): 182 s on 16 vCPUs (Intel Xeon).", "r²SCAN+rVV10 potentials and edges of a bulk crystal in our DFT code (5 atoms): 17 s on 16 vCPUs (Intel Xeon).", "HSE06 band edges of a bulk crystal in our DFT code (5 atoms): 19 s on 16 vCPUs (Intel Xeon).", "r²SCAN+rVV10 relaxation of a slab in our DFT code, 7 runs (30 to 80 atoms): 41 to 685 s each on 16 vCPUs (AMD EPYC).", "r²SCAN+rVV10 single point of a slab in our DFT code, 7 runs (30 to 80 atoms): 24 to 346 s each on 16 vCPUs (AMD EPYC)."]}